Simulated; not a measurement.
{"formula": "MnZr6Cl15", "space_group": "Im-3m", "property": "Bader charges", "method": {"name": "r²SCAN+rVV10, with Bader's analysis of the density", "program": "our DFT code", "known_error": "In our tests on over 100 crystals, our DFT code's and VASP's mean charges of an element differed by 0.01 e in the median, and by about 0.3 e at most, in perchlorates, where our DFT code's match a calculation with all the electrons."}, "notes": ["Sites are numbered by element in the order of the structure's list, and are given only where an element's atoms differ by 0.05 e or more.", "A range is over the atoms of one site, which the magnetic order or its distortion makes unlike.", "A Bader charge is not an oxidation state: in a salt it's usually smaller, and in an alloy it also counts how the atoms share the space.", "Our own script averages the atoms' charges, and gives any maximum of the density on a bond between two like atoms of a non-metal or metalloid to those atoms.", "Electrons between the atoms, as in an electride, count as an atom's unless the density has a maximum there.", "The remaining notes are on the crystal's structure and ground state.", "Without a U, r²SCAN+rVV10 can turn an insulating oxide or halide with moments into a metal.", "r²SCAN+rVV10 can give a metal moments that are too large, or that the real one lacks, and can choose the wrong order."], "caution": "The crystal's structure or ground state is in some doubt; see the notes after the results.", "structure": {"cell": {"a": 10.191}, "sites": [["Mn", "2a", 0, 0, 0], ["Zr", "12e", 0.2403, 0, 0], ["Cl", "6b", 0, 0.5, 0.5], ["Cl", "24h", 0, 0.2498, 0.2498]], "relaxed_in": "r²SCAN+rVV10", "starting_structure": "a guess, made by putting other elements into another crystal's structure, and relaxing or resizing it with learned potentials"}, "values": {"mean_charges_e": {"Mn": -1.8, "Zr": 1.98, "Cl": -0.67}, "charges_of_unlike_sites_e": {"Zr": {"from": 1.95, "to": 2.05}, "Cl1": -0.71, "Cl2": -0.66}, "mean_basin_volumes_Å3": {"Mn": 20.0, "Zr": 13.2, "Cl": 28.6}}, "ground_state": {"method": "r²SCAN+rVV10", "program": "our DFT code", "energy_above_hull_meV_per_atom": 41, "magnetic_order": "ferrimagnetic", "kind_of_order_is_decided_in_this_method": false}, "notes_on_the_results": {"notes": ["The remaining notes are on the crystal's structure and ground state.", "The magnetic order is undecided, since the lowest states are too close to rank with confidence.", "A distortion to a lower symmetry strains the crystal by up to 1.4% and shifts atoms by up to 0.04 Å, which is averaged out in the structure that is given."]}, "run_times": {"this_property": ["Our DFT code, r²SCAN+rVV10 single point with Bader charges (22 atoms, 192 k-points, spin-polarised): 1.7 min on 16 vCPUs (Intel Xeon)."]}}